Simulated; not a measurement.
{"material": "amorphous Sr₄₁Si₃₈Al₂₁ oxide", "family": "silicate, aluminate and oxynitride glasses", "design": {"Al": 21, "Mg": 0, "Sr": 41, "La": 0, "Y": 0, "Sc": 0, "Ta": 0, "Ti": 0, "nitrogen": 0}, "nominal_atomic_percent": {"Sr": 16.5, "Si": 15.29, "Al": 8.45, "O": 59.76}, "method": "One small cell of this glass, which a learned potential quenched from the melt. r²SCAN in the DFT code relaxed the atoms without spin, in a cell whose volume the potential had set, and HSE06 was run on the result. A gap lies between a cell's highest filled and lowest empty levels at Γ, so tail and defect states count. The formation energy is from the elements' crystals and O₂ and N₂ molecules, with no correction. The quench is many orders of magnitude faster than any real melt's, and the glass has no hydrogen or pores, so a deposited film may be denser or lighter. This composition may crystallise or unmix when it is really melted.", "check_against_measurements": "None of these values has been checked against measurements.", "atoms_in_the_cell": {"Al": 6, "O": 46, "Si": 12, "Sr": 13}, "shows_crystalline_order": false, "formation_energy_ev_per_atom": -3.18, "r2scan_gap_ev": 4.146, "hse06_gap_ev": 5.204, "relaxation": {"converged": true, "steps": 7, "energy_change_ev": -0.079, "largest_force_left_ev_per_angstrom": 0.043}, "structure_from_the_learned_potential": {"cubic_cell_side_angstrom": 10.498, "positions_angstrom": {"Al": [[2.804, 7.639, 6.806], [9.614, 9.358, 1.085], [2.136, 5.868, 9.142], [0.818, 3.443, 8.021], [7.249, 5.03, 5.71], [4.463, 7.929, 9.354]], "O": [[5.828, 2.991, 10.078], [8.302, 3.13, 0.543], [9.52, 9.878, 2.784], [7.14, 1.326, 5.031], [6.213, 7.732, 9.308], [1.892, 8.787, 5.904], [4.031, 8.556, 7.777], [1.904, 0.288, 0.264], [2.315, 4.269, 8.424], [4.718, 8.462, 4.938], [5.096, 6.19, 3.534], [3.865, 8.825, 0.232], [3.598, 3.293, 1.103], [8.103, 9.285, 8.458], [4.583, 1.594, 5.156], [10.09, 4.523, 8.761], [1.808, 6.673, 2.741], [6.477, 5.067, 1.073], [6.128, 6.382, 5.979], [0.428, 8.209, 1.104], [8.788, 6.862, 9.033], [9.872, 0.2, 10.459], [5.651, 1.963, 2.126], [0.968, 3.358, 3.575], [8.97, 10.041, 5.482], [1.586, 1.101, 4.836], [1.443, 5.825, 0.271], [6.251, 3.555, 6.158], [1.047, 10.253, 8.292], [1.6, 6.972, 7.925], [8.041, 4.889, 4.192], [9.928, 5.777, 1.948], [0.706, 2.16, 9.259], [0.738, 3.238, 6.264], [3.376, 10.394, 2.346], [5.859, 1.048, 7.356], [9.855, 7.857, 4.505], [7.38, 8.729, 3.864], [4.429, 0.885, 0.068], [8.829, 1.624, 7.178], [3.571, 6.29, 5.914], [7.404, 4.638, 9.005], [8.133, 8.512, 0.557], [3.84, 6.296, 9.504], [8.591, 5.441, 6.795], [9.538, 1.982, 4.601]], "Si": [[7.78, 8.101, 9.508], [8.767, 5.348, 8.385], [7.069, 4.036, 0.016], [8.664, 1.144, 5.704], [8.917, 9.087, 4.096], [3.379, 10.287, 0.723], [5.905, 1.936, 6.019], [0.758, 0.564, 9.626], [0.73, 6.663, 1.519], [0.632, 2.396, 4.857], [4.845, 2.324, 0.755], [4.839, 6.829, 4.978]], "Sr": [[6.321, 8.947, 6.758], [0.002, 5.507, 4.466], [7.756, 1.159, 9.178], [0.257, 3.638, 0.777], [10.288, 8.54, 7.226], [3.899, 5.743, 1.509], [5.548, 10.217, 3.444], [2.906, 0.261, 6.776], [3.211, 2.273, 3.328], [7.714, 2.919, 2.977], [1.604, 9.066, 3.592], [4.738, 4.659, 7.876], [7.542, 6.618, 2.557]]}}, "structure_relaxed_by_dft": {"cubic_cell_side_angstrom": 10.498, "positions_angstrom": {"Al": [[2.797, 7.627, 6.801], [9.602, 9.369, 1.084], [2.113, 5.87, 9.132], [0.782, 3.456, 8.016], [7.262, 5.0, 5.711], [4.441, 7.936, 9.353]], "O": [[5.833, 2.973, 10.093], [8.294, 3.154, 0.562], [9.471, 9.918, 2.77], [7.169, 1.295, 5.041], [6.2, 7.769, 9.326], [1.904, 8.778, 5.888], [4.025, 8.542, 7.762], [1.901, 0.34, 0.255], [2.293, 4.259, 8.436], [4.74, 8.443, 4.952], [5.076, 6.177, 3.527], [3.819, 8.837, 0.218], [3.619, 3.267, 1.145], [8.117, 9.277, 8.451], [4.611, 1.567, 5.169], [10.07, 4.543, 8.775], [1.803, 6.672, 2.739], [6.456, 5.077, 1.071], [6.119, 6.343, 5.973], [0.401, 8.215, 1.139], [8.757, 6.853, 9.076], [9.864, 0.203, 10.448], [5.68, 1.933, 2.121], [0.989, 3.366, 3.579], [9.039, 10.054, 5.471], [1.608, 1.116, 4.848], [1.435, 5.849, 0.266], [6.256, 3.523, 6.164], [1.057, 10.255, 8.299], [1.578, 6.953, 7.895], [8.052, 4.863, 4.191], [9.93, 5.773, 1.944], [0.663, 2.168, 9.247], [0.748, 3.251, 6.26], [3.377, 10.4, 2.332], [5.893, 1.027, 7.373], [9.872, 7.865, 4.44], [7.378, 8.731, 3.904], [4.437, 0.88, 0.061], [8.85, 1.633, 7.174], [3.573, 6.279, 5.913], [7.379, 4.633, 9.017], [8.114, 8.535, 0.564], [3.829, 6.291, 9.481], [8.57, 5.45, 6.813], [9.561, 1.997, 4.609]], "Si": [[7.771, 8.119, 9.518], [8.731, 5.355, 8.406], [7.048, 4.04, 0.027], [8.7, 1.143, 5.704], [8.92, 9.105, 4.091], [3.365, 10.307, 0.714], [5.934, 1.904, 6.029], [0.745, 0.578, 9.616], [0.723, 6.67, 1.524], [0.654, 2.408, 4.856], [4.856, 2.305, 0.766], [4.84, 6.816, 4.976]], "Sr": [[6.325, 8.92, 6.77], [0.068, 5.537, 4.454], [7.741, 1.17, 9.148], [0.247, 3.67, 0.755], [10.313, 8.552, 7.217], [3.897, 5.726, 1.501], [5.545, 10.191, 3.442], [2.932, 0.249, 6.79], [3.235, 2.275, 3.354], [7.745, 2.879, 2.981], [1.6, 9.07, 3.582], [4.688, 4.7, 7.804], [7.554, 6.601, 2.569]]}}, "run_times": ["a learned potential's quench at 7 K/ps in LAMMPS, 4 melts to a run, 4 runs (400 atoms): 2,440 to 3,563 s each on 4 vCPUs (AMD EPYC, Intel Xeon).", "a learned potential's quench of 6 small cells in LAMMPS (77 atoms): 204 s on 4 vCPUs (AMD EPYC).", "r²SCAN relaxation, 6 runs (77 to 82 atoms): 26 to 107 s each on 16 vCPUs (AMD EPYC, Intel Xeon).", "r²SCAN single point, 6 runs (77 to 82 atoms): 6 to 23 s each on 16 vCPUs (AMD EPYC, Intel Xeon).", "HSE06 single point, 6 runs (77 to 82 atoms): 11 to 57 s each on 16 vCPUs (AMD EPYC, Intel Xeon)."]}